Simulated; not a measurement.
{"material": "R-3c In₅Cl₉(11-20) on Cm B₄C(010)", "family": "junctions of semiconductors and insulators", "design": {"substrate": "B4C", "film": "In5Cl9", "fit": 1}, "method": "One abrupt interface between two stoichiometric slabs in vacuum, at 0 K, with the film strained to the substrate. Indices are on the axes of each space group's standard setting. Each crystal was relaxed beforehand in r²SCAN+rVV10 in VASP. The learned potential PET-MAD ranked its faces and endings, and with D3 chose the arrangement, and but for magnetic metals and some other magnets set the film's thinning and inner displacements and each slab's far face, which DFT holds as they are. r²SCAN+rVV10 in our DFT code (PAW, 480 eV, dipole correction) relaxed up to 6 Å on each side of the interface, and the same atoms of each slab alone, for up to three pairs of endings. The values are those of the pair with the highest work of separation less the cost of its two cuts, which is the potential's less what the bare slabs gain in DFT. That pair's bare substrate is then looked up in a table, made once beforehand, of the slabs that this library's calculations relaxed for the same cut of that face. The lowest in the same cell and on the same k-mesh is taken, unless one on another mesh, or in a smaller cell that tiles this one, is clearly lower. Any with more paired anions is passed over. The table's slab is run as it stands, in this cell and on this k-mesh, and here it's 0.23 J/m² lower than the search's own. So the work of separation, the substrate's bare levels and the dipole are that slab's. The bare film is the search's own, and may not be its lowest. The field that carries the joined cell's band edges to the interface is still fitted with the search's own slab. Band edges are those of the unstrained bulk crystals in HSE06, plus any spin–orbit shift, lined up by the atoms' potentials in each slab's middle, and followed to the interface along any field there. The spin–orbit shifts of In₅Cl₉ are from r²SCAN in VASP.", "check_against_measurements": {"summary": "The valence offsets were compared with published measurements on 103 pairs, whatever face was measured, and the conduction offsets on 40, many of them derived from measured gaps. They were 0.91 and 0.93 eV off (root mean square). Half of the valence offsets were within 0.38 eV, but 19 missed by over 1 eV, and the worst by 3.9 eV. Sorted afterwards, those with a face that is said to be made neutral by a partly filled plane, or with a warning of a field, did no better than predicting no change, and those with a gap of over 6 eV were about 1.2 eV off. The work and the dipole are unchecked. About a fifth of the library was added after this comparison: most of its magnets, ordered alloys and semimetals, every crystal of over 24 atoms, and those with Pr, Nd or a noble gas.", "properties": {"valence offset": {"bar": "missed, with a mean error in a change of 0.92 eV, against a bar of 0.35 and 1.76 for predicting no change", "least_change_taken_as_resolved": "0.95 eV"}, "conduction offset": {"bar": "missed, with a mean error in a change of 0.70 eV, against a bar of 0.35 and 1.42 for predicting no change", "least_change_taken_as_resolved": "0.95 eV"}}}, "warnings": ["B₄C is a small ordered cell, which stands for a crystal whose mixed atoms are usually disordered. Its gap and band edges may differ from a random one's by a few tenths of an eV.", "Real boron carbide's gap is much narrower than any ordered cell's.", "Only those faces of In₅Cl₉ that have small cells were tried, so it may have one of lower energy.", "Nothing tests how far the two crystals would react in time, or whether this interface could be grown. Other faces, endings or oxygen contents can give very different values."], "caution": "Some of these results are doubtful; see the notes after them.", "substrate": {"formula": "B4C", "space_group": "Cm", "lattice_lengths_A": [8.747, 5.592, 5.041], "face": "(010)", "cells_in_the_ending": 1, "outer_planes_before_relaxing": "B₂, B₂ at 0.5 Å, B₄C₃ at 1.4 Å, B₂ at 2.3 Å", "on_the_relaxed_bare_face": "each element's outermost atom lies at a depth of 0.0 Å for B and 1.7 Å for C", "hse06_gap_eV": 3.78, "r2scan_rvv10_gap_without_spin_orbit_coupling_eV": 3.19, "spin_orbit_coupling_included": false, "bare_ionisation_energy_eV": 6.68, "bare_electron_affinity_eV": 2.9}, "film": {"formula": "In5Cl9", "space_group": "R-3c", "lattice_lengths_A": [12.215, 12.215, 17.366], "face": "(11-20)", "cells_in_the_ending": 1, "outer_planes_before_relaxing": "In₃Cl₃, Cl₆ at 1.1 Å, In₄ at 2.2 Å", "on_the_relaxed_bare_face": "each element's outermost atom lies at a depth of 0.0 Å for Cl and 0.5 Å for In", "note": "The lattice lengths are the unstrained crystal's, and the bare levels the strained film's.", "hse06_gap_eV": 3.68, "r2scan_rvv10_gap_without_spin_orbit_coupling_eV": 3.09, "spin_orbit_coupling_included": true, "bare_ionisation_energy_eV": 7.29, "bare_electron_affinity_eV": 3.61}, "fit": "1 cell of In₅Cl₉(11-20) on 3 of B₄C(010), with [1-10-1] along [100], in 115.9 Å² and 354 atoms; the film is strained by −0.7% and −4.6% in the plane and +2.2% along its normal", "values": {"valence_offset_eV": -0.92, "conduction_offset_eV": -1.03, "work_of_separation_J_per_m2": 1.63, "shortest_distance_across_A": 1.79, "interface_dipole_eV": -0.32, "alignment": "staggered (type II), with the lower conduction edge in In₅Cl₉ and the higher valence edge in B₄C"}, "standard_errors": {}, "definitions": {"valence_offset_eV": "The film's valence edge less the substrate's.", "conduction_offset_eV": "The film's conduction edge less the substrate's.", "work_of_separation_J_per_m2": "The energy to part the interface into two relaxed slabs, with the film still strained.", "shortest_distance_across_A": "The shortest distance between an atom of the substrate and one of the film.", "interface_dipole_eV": "How far joining raises the film's levels against the substrate's, from where a common vacuum level puts them."}, "search": ["the learned potential PET-MAD, with D3's dispersion, relaxed 32 placings of 2 pairs of endings, and has a work of separation of 1.73 J/m² for this one, against its own bare slabs", "B₄C ends, before relaxing and in one cell of its face, in B₂, B₂ at 0.5 Å, B₄C₃ at 1.4 Å, B₂ at 2.3 Å", "In₅Cl₉ ends, before relaxing and in one cell of its face, in In₃Cl₃, Cl₆ at 1.1 Å, In₄ at 2.2 Å"], "other_endings": ["with B₄C ending in B, B₂ at 0.5 Å, B at 1.0 Å, B₄C₃ at 1.9 Å (the cut goes through a plane of B₂, and leaves it partly filled, with B), the search's own cells rank 1.11 J/m² behind in the same DFT, and that pair was taken no further"], "bonding": "shortest distance across 1.79 Å (Cl–B, the film's atom first); contacts within 1.17 times their covalent radii and 0.7 Å of both atoms' shortest: Cl–B 5.2 per nm² at 1.79–1.86 Å, In–C 3.4 per nm² at 2.23–2.35 Å, In–B 2.6 per nm² at 2.25–2.30 Å", "structure": {"cell_A": [[-4.211, 7.666, 0.0], [-10.913, -7.666, 0.0], [0.0, 0.0, 50.4]], "symbols": "B B B B B B B B C C C B B B B B B B B B B B B C C C B B B B B B B B B B B B C C C B B B B B B B B B B B B C C C B B B B B B B B B B B B C C C B B B B B B B B B B B B C C C B B B B B B B B B B B B C C C B B B B B B B B B B B B C C C B B B B B B B B B B B B C C C B B B B B B B B B B B B C C C B B B B B B B B B B B B C C C B B B B B B B B B B B B C C C B B B B B B B B B B B B C C C B B B B B B B B B B B B C C C B B B B B B B B B B B B C C C B B B B B B B B B B B B C C C B B B B B B B B B B B B C C C B B B B B B B B B B B B C C C B B B B Cl Cl In In In Cl Cl Cl Cl Cl Cl Cl In In In In Cl Cl Cl Cl Cl Cl Cl In In In Cl Cl Cl Cl In In In Cl Cl Cl Cl Cl Cl Cl In In In In Cl Cl Cl Cl Cl Cl Cl In In In Cl Cl Cl Cl In In In Cl Cl Cl Cl Cl Cl Cl In In In In Cl Cl Cl Cl Cl Cl Cl In In In Cl Cl", "substrate_atoms": 270, "positions_from_the_learned_potential_A": [[-7.08, 4.87, 7.42], [-5.67, 5.7, 7.41], [-5.67, 4.17, 7.95], [-2.86, -1.26, 7.96], [-7.19, 3.76, 8.72], [-4.58, 5.27, 8.73], [-1.31, -0.84, 8.71], [-6.78, 1.48, 8.47], [-3.81, -2.36, 8.75], [-5.77, 0.56, 8.84], [-7.81, 2.39, 8.83], [-2.9, -1.08, 9.67], [-5.62, 4.01, 9.67], [-5.0, 1.02, 10.08], [-8.55, 1.91, 10.09], [-5.61, 5.76, 10.16], [-7.12, 4.85, 10.17], [-8.56, 0.2, 10.63], [-5.0, 2.72, 10.64], [-10.92, -7.66, 11.53], [-7.54, 1.41, 11.53], [-8.51, 2.93, 11.53], [-4.7, -2.35, 11.58], [-5.9, 1.5, 11.54], [-7.83, 4.38, 11.53], [-4.94, 6.26, 11.53], [-5.01, 2.73, 12.43], [-8.55, 0.19, 12.44], [-7.11, 4.85, 12.89], [-5.61, 5.76, 12.9], [-8.55, 1.92, 12.95], [-5.0, 1.02, 12.97], [-5.62, 4.02, 13.42], [-2.91, -1.1, 13.43], [-7.15, 3.83, 14.33], [-4.61, 5.25, 14.33], [-1.37, -0.89, 14.33], [-6.82, 1.49, 14.33], [-3.79, -2.33, 14.33], [-5.73, 0.56, 14.33], [-7.89, 2.44, 14.33], [-2.91, -1.1, 15.23], [-5.62, 4.02, 15.23], [-5.0, 1.02, 15.69], [-8.55, 1.92, 15.7], [-5.61, 5.76, 15.75], [-7.11, 4.85, 15.76], [-8.55, 0.19, 16.21], [-5.01, 2.73, 16.22], [-4.21, 7.66, 17.12], [-7.55, 1.42, 17.12], [-8.51, 2.94, 17.12], [-4.72, -2.35, 17.12], [-5.9, 1.51, 17.12], [-7.84, 4.39, 17.12], [-4.95, 6.27, 17.12], [-5.01, 2.73, 18.02], [-8.55, 0.19, 18.03], [-7.11, 4.85, 18.48], [-5.61, 5.76, 18.49], [-8.55, 1.92, 18.54], [-5.0, 1.02, 18.56], [-5.62, 4.02, 19.01], [-2.91, -1.1, 19.02], [-7.16, 3.84, 19.92], [-4.61, 5.24, 19.91], [-1.36, -0.91, 19.93], [-6.8, 1.49, 19.86], [-3.8, -2.33, 19.92], [-5.73, 0.55, 19.91], [-7.88, 2.43, 19.92], [-2.9, -1.1, 20.82], [-5.63, 4.03, 20.82], [-5.02, 1.01, 21.26], [-8.54, 1.93, 21.29], [-5.58, 5.74, 21.35], [-7.13, 4.85, 21.37], [-8.57, 0.2, 21.78], [-5.03, 2.74, 21.8], [-4.21, 7.64, 22.74], [-7.54, 1.44, 22.72], [-8.48, 2.96, 22.76], [-4.8, -2.41, 22.91], [-5.91, 1.49, 22.69], [-7.87, 4.41, 22.72], [-4.92, 6.24, 22.75], [-5.02, 2.67, 23.51], [-8.62, 0.32, 23.49], [-8.59, 1.88, 24.17], [-5.03, 1.04, 24.07], [-12.95, -2.79, 7.42], [-11.55, -1.96, 7.41], [-11.55, -3.5, 7.95], [-12.94, -1.26, 7.96], [-2.15, 3.76, 8.72], [-10.45, -2.39, 8.73], [-11.4, -0.84, 8.71], [-1.74, 1.48, 8.47], [-2.98, 5.3, 8.75], [-0.73, 0.56, 8.84], [-2.77, 2.39, 8.83], [-12.98, -1.08, 9.67], [-11.49, -3.66, 9.67], [-10.87, -6.65, 10.08], [-3.51, 1.91, 10.09], [-11.48, -1.91, 10.16], [-12.99, -2.82, 10.17], [-3.52, 0.2, 10.63], [-10.88, -4.94, 10.64], [-10.09, 0.01, 11.53], [-2.5, 1.41, 11.53], [-3.47, 2.93, 11.53], [-3.87, 5.32, 11.58], [-0.86, 1.5, 11.54], [-2.79, 4.38, 11.53], [-10.81, -1.41, 11.53], [-10.88, -4.93, 12.43], [-3.51, 0.19, 12.44], [-12.98, -2.82, 12.89], [-11.48, -1.91, 12.9], [-3.51, 1.92, 12.95], [-10.87, -6.65, 12.97], [-11.49, -3.64, 13.42], [-12.99, -1.1, 13.43], [-2.11, 3.83, 14.33], [-10.49, -2.41, 14.33], [-11.45, -0.89, 14.33], [-1.78, 1.49, 14.33], [-2.96, 5.34, 14.33], [-0.69, 0.56, 14.33], [-2.85, 2.44, 14.33], [-12.99, -1.1, 15.23], [-11.49, -3.64, 15.23], [-10.87, -6.65, 15.69], [-3.51, 1.92, 15.7], [-11.48, -1.91, 15.75], [-12.98, -2.82, 15.76], [-3.51, 0.19, 16.21], [-10.88, -4.93, 16.22], [-10.08, -0.0, 17.12], [-2.51, 1.42, 17.12], [-3.47, 2.94, 17.12], [-3.89, 5.32, 17.12], [-0.86, 1.51, 17.12], [-2.8, 4.39, 17.12], [-10.82, -1.4, 17.12], [-10.88, -4.93, 18.02], [-3.51, 0.19, 18.03], [-12.98, -2.82, 18.48], [-11.48, -1.91, 18.49], [-3.51, 1.92, 18.54], [-10.87, -6.65, 18.56], [-11.49, -3.64, 19.01], [-12.99, -1.1, 19.02], [-2.11, 3.83, 19.91], [-10.48, -2.42, 19.91], [-11.44, -0.91, 19.92], [-1.76, 1.48, 19.88], [-2.97, 5.33, 19.9], [-0.68, 0.54, 19.92], [-2.84, 2.43, 19.92], [-12.97, -1.11, 20.81], [-11.5, -3.65, 20.81], [-10.89, -6.67, 21.27], [-3.51, 1.93, 21.28], [-11.46, -1.94, 21.34], [-13.01, -2.81, 21.32], [-3.52, 0.21, 21.8], [-10.89, -4.96, 21.8], [-10.12, -0.05, 22.7], [-2.51, 1.43, 22.73], [-3.48, 2.97, 22.71], [-3.86, 5.3, 22.92], [-0.87, 1.48, 22.72], [-2.8, 4.4, 22.67], [-10.81, -1.46, 22.72], [-10.9, -4.97, 23.56], [-3.54, 0.25, 23.59], [-3.55, 1.92, 24.11], [-10.86, -6.62, 24.16], [-7.91, -2.79, 7.42], [-6.5, -1.96, 7.41], [-6.5, -3.5, 7.95], [-7.9, -1.26, 7.96], [-8.02, -3.9, 8.72], [-5.41, -2.39, 8.73], [-6.35, -0.84, 8.71], [-11.82, 1.48, 8.47], [-8.85, -2.36, 8.75], [-10.82, 0.56, 8.84], [-8.64, -5.28, 8.83], [-7.94, -1.08, 9.67], [-6.45, -3.66, 9.67], [-10.04, 1.02, 10.08], [-9.38, -5.76, 10.09], [-6.44, -1.91, 10.16], [-7.95, -2.82, 10.17], [-13.6, 0.2, 10.63], [-10.05, 2.72, 10.64], [-5.05, 0.01, 11.53], [-12.58, 1.41, 11.53], [-9.34, -4.74, 11.53], [-9.74, -2.35, 11.58], [-10.94, 1.5, 11.54], [-8.66, -3.28, 11.53], [-5.77, -1.41, 11.53], [-10.05, 2.73, 12.43], [-13.59, 0.19, 12.44], [-7.94, -2.82, 12.89], [-6.44, -1.91, 12.9], [-9.38, -5.74, 12.95], [-10.04, 1.02, 12.97], [-6.45, -3.64, 13.42], [-7.95, -1.1, 13.43], [-7.98, -3.83, 14.33], [-5.44, -2.41, 14.33], [-6.41, -0.89, 14.33], [-11.86, 1.49, 14.33], [-8.83, -2.33, 14.33], [-10.78, 0.56, 14.33], [-8.72, -5.23, 14.33], [-7.95, -1.1, 15.23], [-6.45, -3.64, 15.23], [-10.04, 1.02, 15.69], [-9.38, -5.74, 15.7], [-6.44, -1.91, 15.75], [-7.94, -2.82, 15.76], [-13.59, 0.19, 16.21], [-10.05, 2.73, 16.22], [-5.04, -0.0, 17.12], [-12.59, 1.42, 17.12], [-9.34, -4.73, 17.12], [-9.76, -2.35, 17.12], [-10.94, 1.51, 17.12], [-8.67, -3.28, 17.12], [-5.78, -1.4, 17.12], [-10.05, 2.73, 18.02], [-13.59, 0.19, 18.03], [-7.94, -2.82, 18.48], [-6.44, -1.91, 18.49], [-9.38, -5.74, 18.54], [-10.04, 1.02, 18.56], [-6.45, -3.64, 19.01], [-7.95, -1.1, 19.02], [-7.98, -3.83, 19.91], [-5.44, -2.42, 19.92], [-6.41, -0.91, 19.91], [-11.85, 1.48, 19.85], [-8.84, -2.34, 19.9], [-10.77, 0.55, 19.9], [-8.71, -5.24, 19.91], [-7.94, -1.11, 20.8], [-6.45, -3.64, 20.82], [-10.06, 1.01, 21.25], [-9.39, -5.74, 21.26], [-6.44, -1.92, 21.36], [-7.94, -2.82, 21.35], [-13.59, 0.18, 21.8], [-10.05, 2.72, 21.8], [-5.05, -0.03, 22.7], [-12.58, 1.46, 22.69], [-9.34, -4.69, 22.67], [-9.64, -2.28, 22.9], [-10.96, 1.47, 22.68], [-8.72, -3.3, 22.59], [-5.73, -1.4, 22.64], [-10.03, 2.56, 23.51], [-13.62, 0.38, 23.51], [-9.36, -5.67, 24.11], [-10.09, 0.96, 24.11], [-12.68, 0.84, 42.99], [-6.19, -1.48, 42.97], [-11.66, -5.6, 42.43], [-7.18, 4.93, 42.43], [-9.41, -0.33, 42.32], [-3.97, 3.49, 42.68], [-4.59, 6.76, 41.87], [-3.34, 0.23, 41.83], [-11.92, -2.41, 41.73], [-6.93, 1.74, 41.72], [-9.99, 2.82, 41.82], [-8.86, -3.47, 41.82], [-6.6, -2.57, 40.88], [-4.72, 1.9, 40.77], [-12.25, 1.91, 40.89], [-3.22, 5.1, 40.78], [-5.51, 4.19, 39.73], [-2.44, 2.83, 39.72], [-10.2, -5.96, 39.74], [-4.45, -2.37, 39.72], [-10.97, 0.25, 39.62], [-7.88, -0.91, 39.6], [-7.33, -4.17, 38.86], [-1.86, -0.33, 38.6], [-10.52, -2.89, 38.62], [-8.34, 2.22, 38.62], [-13.82, -1.6, 38.54], [-5.05, 0.95, 38.53], [-7.11, 4.79, 36.68], [-11.73, -5.46, 36.67], [-6.23, -1.6, 36.54], [-12.63, 0.93, 36.54], [-3.97, 3.5, 36.55], [-9.42, -0.34, 36.41], [-10.0, 2.92, 35.64], [-8.86, -3.58, 35.63], [-6.57, 1.53, 35.47], [-12.29, -2.2, 35.47], [-4.52, 6.67, 35.41], [-3.41, 0.32, 35.41], [-1.16, 1.27, 34.45], [-10.13, -1.94, 34.41], [-6.77, 5.72, 34.45], [-8.73, 1.27, 34.41], [-10.99, 0.32, 33.44], [-7.88, -0.99, 33.45], [-4.72, -2.2, 33.39], [-9.91, -6.14, 33.39], [-5.5, 4.07, 33.22], [-2.43, 2.92, 33.22], [-1.86, -0.33, 32.45], [-7.32, -4.16, 32.31], [-5.07, 0.93, 32.32], [-13.79, -1.6, 32.32], [-8.39, 2.21, 32.18], [-10.48, -2.88, 32.18], [-12.42, 0.78, 30.6], [-6.11, -1.9, 30.16], [-11.33, -5.37, 30.66], [-7.23, 4.84, 30.45], [-9.9, -0.44, 30.25], [-3.99, 3.32, 29.53], [-4.68, 6.82, 29.36], [-3.63, 0.07, 28.48], [-12.11, -2.46, 29.04], [-7.11, 1.86, 28.48], [-10.33, 2.39, 28.16], [-8.98, -3.83, 29.16], [-6.95, -2.86, 28.1], [-4.8, 1.92, 27.53], [-13.22, 1.07, 27.82], [-3.4, 5.31, 28.0], [-5.5, 4.41, 26.62], [-2.91, 2.51, 25.75], [-0.66, 0.42, 25.69], [-4.78, -2.67, 26.67], [-10.84, 0.28, 25.59], [-8.24, -1.37, 26.81], [-8.65, -4.8, 25.55], [-2.48, -1.71, 24.04], [-11.95, -3.01, 24.01], [-8.48, 2.53, 26.31], [-13.29, -1.78, 25.83], [-5.87, 0.51, 25.6]], "relaxed_positions_A": [[-7.08, 4.87, 7.42], [-5.67, 5.7, 7.41], [-5.67, 4.17, 7.95], [-2.86, -1.26, 7.96], [-7.19, 3.76, 8.72], [-4.58, 5.27, 8.73], [-1.31, -0.84, 8.71], [-6.78, 1.48, 8.47], [-3.81, -2.36, 8.75], [-5.77, 0.56, 8.84], [-7.81, 2.39, 8.83], [-2.9, -1.08, 9.67], [-5.62, 4.01, 9.67], [-5.0, 1.02, 10.08], [-8.55, 1.91, 10.09], [-5.61, 5.76, 10.16], [-7.12, 4.85, 10.17], [-8.56, 0.2, 10.63], [-5.0, 2.72, 10.64], [-10.92, -7.66, 11.53], [-7.54, 1.41, 11.53], [-8.51, 2.93, 11.53], [-4.7, -2.35, 11.58], [-5.9, 1.5, 11.54], [-7.83, 4.38, 11.53], [-4.94, 6.26, 11.53], [-5.01, 2.73, 12.43], [-8.55, 0.19, 12.44], [-7.11, 4.85, 12.89], [-5.61, 5.76, 12.9], [-8.55, 1.92, 12.95], [-5.0, 1.02, 12.97], [-5.62, 4.02, 13.42], [-2.91, -1.1, 13.43], [-7.15, 3.83, 14.33], [-4.61, 5.25, 14.33], [-1.37, -0.89, 14.33], [-6.82, 1.49, 14.33], [-3.79, -2.33, 14.33], [-5.73, 0.56, 14.33], [-7.89, 2.44, 14.33], [-2.91, -1.1, 15.23], [-5.62, 4.02, 15.23], [-5.0, 1.02, 15.69], [-8.55, 1.92, 15.7], [-5.61, 5.76, 15.75], [-7.11, 4.85, 15.76], [-8.55, 0.19, 16.21], [-5.01, 2.73, 16.22], [-4.21, 7.66, 17.12], [-7.55, 1.42, 17.12], [-8.51, 2.94, 17.12], [-4.72, -2.35, 17.12], [-5.9, 1.51, 17.12], [-7.84, 4.39, 17.12], [-4.95, 6.27, 17.12], [-5.01, 2.73, 18.02], [-8.55, 0.19, 18.03], [-7.11, 4.85, 18.48], [-5.61, 5.76, 18.49], [-8.55, 1.92, 18.54], [-5.0, 1.02, 18.56], [-5.62, 4.02, 19.01], [-2.91, -1.1, 19.02], [-7.16, 3.84, 19.92], [-4.61, 5.25, 19.92], [-1.37, -0.9, 19.92], [-6.84, 1.48, 19.9], [-3.8, -2.32, 19.92], [-5.74, 0.55, 19.91], [-7.89, 2.44, 19.92], [-2.9, -1.1, 20.82], [-5.63, 4.04, 20.82], [-5.02, 1.01, 21.26], [-8.54, 1.94, 21.3], [-5.6, 5.75, 21.36], [-7.13, 4.86, 21.37], [-8.56, 0.2, 21.8], [-5.02, 2.74, 21.78], [-4.24, 7.64, 22.74], [-7.54, 1.45, 22.72], [-8.48, 2.97, 22.76], [-4.82, -2.39, 22.93], [-5.9, 1.5, 22.69], [-7.87, 4.43, 22.72], [-4.95, 6.23, 22.75], [-5.01, 2.63, 23.49], [-8.58, 0.31, 23.52], [-8.57, 1.9, 24.17], [-5.04, 1.02, 24.1], [-12.95, -2.79, 7.42], [-11.55, -1.96, 7.41], [-11.55, -3.5, 7.95], [-12.94, -1.26, 7.96], [-2.15, 3.76, 8.72], [-10.45, -2.39, 8.73], [-11.4, -0.84, 8.71], [-1.74, 1.48, 8.47], [-2.98, 5.3, 8.75], [-0.73, 0.56, 8.84], [-2.77, 2.39, 8.83], [-12.98, -1.08, 9.67], [-11.49, -3.66, 9.67], [-10.87, -6.65, 10.08], [-3.51, 1.91, 10.09], [-11.48, -1.91, 10.16], [-12.99, -2.82, 10.17], [-3.52, 0.2, 10.63], [-10.88, -4.94, 10.64], [-10.09, 0.01, 11.53], [-2.5, 1.41, 11.53], [-3.47, 2.93, 11.53], [-3.87, 5.32, 11.58], [-0.86, 1.5, 11.54], [-2.79, 4.38, 11.53], [-10.81, -1.41, 11.53], [-10.88, -4.93, 12.43], [-3.51, 0.19, 12.44], [-12.98, -2.82, 12.89], [-11.48, -1.91, 12.9], [-3.51, 1.92, 12.95], [-10.87, -6.65, 12.97], [-11.49, -3.64, 13.42], [-12.99, -1.1, 13.43], [-2.11, 3.83, 14.33], [-10.49, -2.41, 14.33], [-11.45, -0.89, 14.33], [-1.78, 1.49, 14.33], [-2.96, 5.34, 14.33], [-0.69, 0.56, 14.33], [-2.85, 2.44, 14.33], [-12.99, -1.1, 15.23], [-11.49, -3.64, 15.23], [-10.87, -6.65, 15.69], [-3.51, 1.92, 15.7], [-11.48, -1.91, 15.75], [-12.98, -2.82, 15.76], [-3.51, 0.19, 16.21], [-10.88, -4.93, 16.22], [-10.08, -0.0, 17.12], [-2.51, 1.42, 17.12], [-3.47, 2.94, 17.12], [-3.89, 5.32, 17.12], [-0.86, 1.51, 17.12], [-2.8, 4.39, 17.12], [-10.82, -1.4, 17.12], [-10.88, -4.93, 18.02], [-3.51, 0.19, 18.03], [-12.98, -2.82, 18.48], [-11.48, -1.91, 18.49], [-3.51, 1.92, 18.54], [-10.87, -6.65, 18.56], [-11.49, -3.64, 19.01], [-12.99, -1.1, 19.02], [-2.11, 3.83, 19.91], [-10.48, -2.42, 19.91], [-11.45, -0.9, 19.92], [-1.77, 1.49, 19.91], [-2.96, 5.34, 19.91], [-0.69, 0.55, 19.92], [-2.84, 2.43, 19.91], [-12.97, -1.11, 20.83], [-11.49, -3.65, 20.81], [-10.88, -6.68, 21.28], [-3.5, 1.93, 21.28], [-11.45, -1.93, 21.34], [-13.0, -2.82, 21.33], [-3.51, 0.21, 21.81], [-10.88, -4.95, 21.79], [-10.12, -0.07, 22.73], [-2.52, 1.44, 22.71], [-3.47, 2.97, 22.69], [-3.88, 5.29, 22.89], [-0.87, 1.49, 22.7], [-2.81, 4.39, 22.67], [-10.76, -1.48, 22.7], [-10.9, -4.96, 23.56], [-3.53, 0.24, 23.61], [-3.55, 1.93, 24.13], [-10.94, -6.59, 24.15], [-7.91, -2.79, 7.42], [-6.5, -1.96, 7.41], [-6.5, -3.5, 7.95], [-7.9, -1.26, 7.96], [-8.02, -3.9, 8.72], [-5.41, -2.39, 8.73], [-6.35, -0.84, 8.71], [-11.82, 1.48, 8.47], [-8.85, -2.36, 8.75], [-10.82, 0.56, 8.84], [-8.64, -5.28, 8.83], [-7.94, -1.08, 9.67], [-6.45, -3.66, 9.67], [-10.04, 1.02, 10.08], [-9.38, -5.76, 10.09], [-6.44, -1.91, 10.16], [-7.95, -2.82, 10.17], [-13.6, 0.2, 10.63], [-10.05, 2.72, 10.64], [-5.05, 0.01, 11.53], [-12.58, 1.41, 11.53], [-9.34, -4.74, 11.53], [-9.74, -2.35, 11.58], [-10.94, 1.5, 11.54], [-8.66, -3.28, 11.53], [-5.77, -1.41, 11.53], [-10.05, 2.73, 12.43], [-13.59, 0.19, 12.44], [-7.94, -2.82, 12.89], [-6.44, -1.91, 12.9], [-9.38, -5.74, 12.95], [-10.04, 1.02, 12.97], [-6.45, -3.64, 13.42], [-7.95, -1.1, 13.43], [-7.98, -3.83, 14.33], [-5.44, -2.41, 14.33], [-6.41, -0.89, 14.33], [-11.86, 1.49, 14.33], [-8.83, -2.33, 14.33], [-10.78, 0.56, 14.33], [-8.72, -5.23, 14.33], [-7.95, -1.1, 15.23], [-6.45, -3.64, 15.23], [-10.04, 1.02, 15.69], [-9.38, -5.74, 15.7], [-6.44, -1.91, 15.75], [-7.94, -2.82, 15.76], [-13.59, 0.19, 16.21], [-10.05, 2.73, 16.22], [-5.04, -0.0, 17.12], [-12.59, 1.42, 17.12], [-9.34, -4.73, 17.12], [-9.76, -2.35, 17.12], [-10.94, 1.51, 17.12], [-8.67, -3.28, 17.12], [-5.78, -1.4, 17.12], [-10.05, 2.73, 18.02], [-13.59, 0.19, 18.03], [-7.94, -2.82, 18.48], [-6.44, -1.91, 18.49], [-9.38, -5.74, 18.54], [-10.04, 1.02, 18.56], [-6.45, -3.64, 19.01], [-7.95, -1.1, 19.02], [-7.98, -3.83, 19.92], [-5.45, -2.41, 19.92], [-6.42, -0.9, 19.92], [-11.87, 1.48, 19.91], [-8.83, -2.33, 19.9], [-10.78, 0.55, 19.92], [-8.72, -5.24, 19.93], [-7.95, -1.12, 20.81], [-6.45, -3.63, 20.82], [-10.06, 1.0, 21.28], [-9.38, -5.76, 21.31], [-6.45, -1.91, 21.37], [-7.94, -2.83, 21.38], [-13.6, 0.17, 21.84], [-10.06, 2.73, 21.82], [-5.05, -0.07, 22.7], [-12.6, 1.42, 22.75], [-9.33, -4.7, 22.71], [-9.58, -2.31, 22.9], [-10.96, 1.45, 22.72], [-8.65, -3.32, 22.65], [-5.79, -1.4, 22.68], [-10.02, 2.56, 23.53], [-13.64, 0.28, 23.64], [-9.4, -5.68, 24.15], [-10.04, 0.96, 24.16], [-12.58, 1.05, 43.05], [-6.08, -1.27, 43.03], [-11.56, -5.39, 42.5], [-7.08, 5.14, 42.49], [-9.3, -0.12, 42.38], [-3.87, 3.71, 42.75], [-4.49, 6.97, 41.94], [-3.24, 0.44, 41.89], [-11.82, -2.19, 41.8], [-6.83, 1.96, 41.79], [-9.89, 3.03, 41.89], [-8.76, -3.26, 41.88], [-6.5, -2.36, 40.94], [-4.62, 2.11, 40.83], [-12.15, 2.12, 40.96], [-3.12, 5.31, 40.84], [-5.4, 4.4, 39.8], [-2.34, 3.04, 39.78], [-10.1, -5.75, 39.81], [-4.35, -2.16, 39.78], [-10.87, 0.46, 39.68], [-7.78, -0.69, 39.67], [-7.22, -3.95, 38.93], [-1.76, -0.12, 38.67], [-10.42, -2.68, 38.69], [-8.24, 2.43, 38.69], [-13.71, -1.38, 38.61], [-4.94, 1.16, 38.59], [-7.01, 5.0, 36.74], [-11.62, -5.25, 36.74], [-6.12, -1.39, 36.6], [-12.52, 1.15, 36.61], [-3.87, 3.71, 36.61], [-9.32, -0.13, 36.47], [-9.89, 3.14, 35.7], [-8.76, -3.37, 35.69], [-6.47, 1.74, 35.53], [-12.19, -1.99, 35.54], [-4.41, 6.89, 35.48], [-3.3, 0.53, 35.48], [-1.06, 1.48, 34.51], [-10.03, -1.73, 34.47], [-6.67, 5.94, 34.51], [-8.63, 1.48, 34.48], [-10.88, 0.54, 33.51], [-7.78, -0.78, 33.51], [-4.61, -1.99, 33.45], [-9.81, -5.93, 33.45], [-5.4, 4.29, 33.29], [-2.33, 3.13, 33.29], [-1.76, -0.12, 32.51], [-7.22, -3.95, 32.38], [-4.96, 1.14, 32.39], [-13.69, -1.39, 32.38], [-8.28, 2.42, 32.25], [-10.37, -2.66, 32.24], [-12.19, 0.87, 30.73], [-6.01, -1.89, 30.15], [-11.57, -4.97, 30.55], [-6.82, 5.17, 30.39], [-9.76, -0.53, 30.16], [-4.09, 3.28, 29.61], [-4.52, 6.79, 29.79], [-3.41, 0.1, 28.23], [-11.98, -2.36, 29.43], [-7.05, 1.63, 28.53], [-10.17, 2.47, 28.23], [-8.91, -3.92, 29.25], [-6.89, -2.88, 28.13], [-4.78, 1.96, 27.64], [-13.16, 0.97, 28.25], [-3.23, 5.54, 27.81], [-5.95, 4.12, 26.5], [-2.98, 2.67, 25.74], [-0.77, 0.5, 25.69], [-4.97, -2.63, 26.44], [-10.67, 0.37, 25.74], [-8.29, -1.45, 26.9], [-8.76, -4.95, 25.67], [-2.49, -1.74, 24.11], [-11.92, -2.99, 23.96], [-8.24, 2.63, 26.33], [-13.29, -0.97, 24.96], [-5.87, 0.51, 25.62]], "largest_force_eV_per_A": 0.07}, "notes_on_the_results": {"warnings": ["Alone, the slab of B₄C has states deep in its gap, as a face that isn't fully reconstructed does. Its bare levels, the dipole and the work may therefore be far from a real surface's, and so may the line-up where the crystals hardly bond.", "The joined cell has next to no gap in r²SCAN, so the offsets depend on how the states there are filled.", "The joined cell has rearranged, moving an atom of In in In₅Cl₉ by 2.7 Å, and another search could end elsewhere.", "The crystals have begun to react or mix, and the values include that. These atoms have lost at least half of their shortest bonds to their own crystal, and are bonded to the other: 3 Cl of In₅Cl₉ (from In to B) and 2 In of In₅Cl₉ (from Cl to C).", "Alone, the slab of B₄C has rearranged, moving an atom of B by 1.9 Å. Its bare levels are that slab's, and the work is measured against it.", "In the joined cell, through much of the slab of In₅Cl₉, some distances between neighbours have changed by about 0.6 Å beyond any strain, so it may no longer have the structure that is named.", "The method joins the film to the table's slab again only where under 0.5 J/m² of work is left, so this joined cell is the search's own, and may not be the lowest. A lower one would have a higher work, and could have another line-up and dipole.", "The comparison with measurements had each search's own bare slabs and joined cell, so it doesn't test a work that is found this way."]}, "run_times": ["structure search with the learned potential PET-MAD and D3 (354 atoms): 1,643 s on 16 vCPUs (Intel Xeon).", "r²SCAN+rVV10 potentials and edges of a bulk crystal in our DFT code, 2 runs (15 to 28 atoms): 5 to 14 s each on 16 vCPUs (AMD EPYC).", "HSE06 band edges of a bulk crystal in our DFT code (15 atoms): 6 s on 16 vCPUs (AMD EPYC).", "HSE06 band edges of a bulk crystal in our DFT code (28 atoms): 26 s on 60 vCPUs (Intel Xeon).", "r²SCAN+rVV10 relaxation of a slab in our DFT code, 5 runs (84 to 354 atoms): 109 to 3,689 s each on 16 vCPUs (Intel Xeon).", "r²SCAN+rVV10 single point of a slab in our DFT code, 5 runs (84 to 354 atoms): 95 to 987 s each on 16 vCPUs (AMD EPYC, Intel Xeon).", "r²SCAN+rVV10 single point of the table's slab in our DFT code (270 atoms): 126 s on 16 vCPUs (Intel Xeon).", "HSE06 band edges of B₄C, at listed points and over the zone, in our DFT code (15 atoms): 14 s on 16 vCPUs (AMD EPYC).", "HSE06 band edges of In₅Cl₉, at listed points and over the zone, in our DFT code (28 atoms): 61 s on 16 vCPUs (AMD EPYC)."]}